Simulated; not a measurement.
{"title": "Diffusion of P through CoSi₂, as an interstitial", "series": ["Light impurities in CoSi₂, between the sites", "P in silicides, between the sites"], "method": "Plane-wave PAW DFT in VASP 6.6.1, in a neutral periodic cell of the ideal crystal, of fixed size, with no spin–orbit coupling. The supercells have no spin, though PBEsol tested the guest's main structures for a moment. The learned potentials PET-OMat-S 1.0 and PET-MAD-S 1.6 proposed structures and shaped the optimiser's steps, and give none of the values. r²SCAN relaxed them with quicker settings: a coarse 2×2×2 k-mesh, a smearing of 0.2 eV, a cutoff of 400 eV, and softer PAW datasets, some with fewer semicore shells. Those also gave the guest's force constants, by central differences with the host held still. Its final energies are single points at 500 eV, with the recommended or harder datasets, on a 4×4×4 mesh in the coarse mesh's density (Harris's energy), extrapolated from a smearing of 0.1 eV to none. For those each structure was given any symmetry that it had within 0.1 Å, and stretched to those datasets' lattice, which was relaxed at 800 eV. r²SCAN+rVV10, PBEsol and RPBE gave single points at those structures on the coarse mesh, stretched to each one's own lattice (for r²SCAN+rVV10 only to first order, by the pressure), and take r²SCAN's correction for the mesh and its force constants. Each relaxed its own gases and elements.", "search": "Between them the potentials found 46 forms and tried 170 paths. r²SCAN's runs on those that could matter numbered 52 for single points, 1 for relaxations and 1 for searches for saddles. Each new saddle that converged was followed down to its ends. Twenty random cases were searched again, harder and from another seed but with the same potentials. They gave no path that was over 0.02 eV (1%) lower. The guest may push out a host atom that stays near, but the crystal has no other defect. In a real film, grain boundaries are often much faster than the lattice.", "definitions": "A migration barrier is the highest saddle of the lowest path found on which the guest can travel without end in those directions, over its lowest form. Directions are on the conventional cell's three axes. The diffusivity is a lone interstitial's, from harmonic transition-state theory for each hop found, summed over the crystal's network of them. It counts only the guest's own vibrations, and leaves out the host's, tunnelling, recrossing, expansion, melting and changes of phase. The theory fails where a barrier is under a few kT, and an error of 0.1 eV is 0.75 decades at 400 °C. The activation energy and D₀ are those of the tangent to ln D against 1/kT. The permeability is the interstitials' steady flux times a film's thickness, with 1 bar of each named gas on one side and no guest on the other. It assumes a dilute solution, surfaces in equilibrium with the gases, and that no compound of the guest forms, so under a reactive gas it's only a coefficient, to be scaled down to the guest's real activity. A relaxation volume is the defect's swelling of the crystal at a fixed shape: the rise in the cell's pressure times its volume, over the bulk modulus for an even scaling of the perfect crystal. A free crystal's can differ much where the crystal is anisotropic or its atoms shift under pressure, and a small one even in sign. The strain energy is roughly what the even swelling would release, and hasn't been taken off.", "known_errors": "We found no sound measurement for this sort of guest and host, so these values are unchecked. In tests, a still finer mesh moved barriers by up to 0.04 eV (3%) in eight cases, harder datasets at 600 eV by up to 0.01 eV (1%) in six, and a self-consistent density by as much in five. The fine mesh's own correction can be 0.2 eV (about 10%), so the path that the coarse one chose may not be quite the lowest. The cell's size wasn't tested. Relaxation volumes come from the coarse mesh, and were up to 12% off for five interstitials, and probably about 20% for copper's vacancy, though one doubtful test gave 50%. A hop that seemed to lie well under the highest had only one single point, which can miss its top.", "host": {"name": "CoSi₂", "structure": "fluorite", "space_group": "Fm-3m (225)", "r²SCAN lattice constants, Å": [5.314, 5.314, 5.314], "r²SCAN bulk modulus, under a uniform stretch with no relaxation, GPa": 198, "supercell": "192 sites, about 15 Å or more from their images", "formation energy, eV per atom": {"r²SCAN": -0.42, "r²SCAN+rVV10": -0.43, "PBEsol": -0.58, "RPBE": -0.42}, "r²SCAN mean Bader charges, e": {"Co": -1.23, "Si": 0.62}}, "traps": "In r²SCAN, the Co vacancy binds this guest by 1.83 eV. In r²SCAN, the Si vacancy binds this guest by 3.51 eV. With vacancies in equilibrium, r²SCAN has at most about 10^-8 of the guests as interstitials at 400 °C. So a measured diffusivity would be that much lower, unless the guest moves faster with vacancies, which wasn't calculated. Such traps lower the effective diffusivity, but not the steady permeation by interstitials.", "values": {"migration barrier in all three dimensions, eV": {"static": {"r²SCAN": 2.82, "r²SCAN+rVV10": 2.85, "PBEsol": 2.63, "RPBE": 2.49}, "with zero-point energies": {"r²SCAN": 2.82, "r²SCAN+rVV10": 2.84, "PBEsol": 2.63, "RPBE": 2.49}}, "agreement": "r²SCAN, r²SCAN+rVV10, PBEsol and RPBE put the lowest static barrier from 2.49 to 2.85 eV, a spread of 13% of r²SCAN's value.", "diffusivity": {"log₁₀ D, with D in m²/s": {"100 °C": {"r²SCAN": -44.7, "r²SCAN+rVV10": -45.0, "PBEsol": -42.1, "RPBE": -40.2}, "400 °C": {"r²SCAN": -27.7, "r²SCAN+rVV10": -27.8, "PBEsol": -26.3, "RPBE": -25.2}, "800 °C": {"r²SCAN": -19.8, "r²SCAN+rVV10": -19.9, "PBEsol": -18.9, "RPBE": -18.3}}, "activation energy at 400 °C, eV": {"r²SCAN": 2.83, "r²SCAN+rVV10": 2.85, "PBEsol": 2.64, "RPBE": 2.5}, "log₁₀ D₀ at 400 °C, with D₀ in m²/s": {"r²SCAN": -6.5, "r²SCAN+rVV10": -6.5, "PBEsol": -6.5, "RPBE": -6.5}}, "log₁₀ of the permeability, in atoms m⁻¹ s⁻¹": {"under P₂": {"100 °C": {"r²SCAN": -23.5, "r²SCAN+rVV10": -20.9, "PBEsol": -15.3, "RPBE": -21.7}, "400 °C": {"r²SCAN": -5.0, "r²SCAN+rVV10": -3.6, "PBEsol": -0.5, "RPBE": -4.0}, "800 °C": {"r²SCAN": 3.6, "r²SCAN+rVV10": 4.5, "PBEsol": 6.5, "RPBE": 4.3}}, "under PH₃ and H₂": {"100 °C": {"r²SCAN": -29.8, "r²SCAN+rVV10": -27.3, "PBEsol": -23.0, "RPBE": -25.8}, "400 °C": {"r²SCAN": -6.1, "r²SCAN+rVV10": -4.7, "PBEsol": -2.3, "RPBE": -3.9}, "800 °C": {"r²SCAN": 5.1, "r²SCAN+rVV10": 6.0, "PBEsol": 7.4, "RPBE": 6.4}}}}, "the lowest form, in r²SCAN": {"form": "The guest is on a site of Co, 0.19 Å from its centre. An atom of Co (2.1 Å from the guest) lies off the sites, or shares one.", "guest's nearest atoms' distances, Å": {"Co": [2.12], "Si": [2.37, 2.37, 2.37, 2.37, 2.72, 2.72, 2.72, 2.72]}, "guest's Bader charge, e": -1.37, "guest's Bader volume, Å³": 18.1, "quanta of the guest's vibrations, meV": [34, 34, 52], "relaxation volume, Å³": 13.7, "strain energy of the fixed cell, eV": 0.05, "atoms around the guest (x y z from it, Å)": "Co 0.00 0.00 2.12; Si 1.42 -1.42 -1.25; Si -1.42 1.42 -1.25; Si 1.42 1.42 -1.25; Si -1.42 -1.42 -1.25; Si 1.54 1.54 1.63; Si -1.54 -1.54 1.63; Si 1.54 -1.54 1.63; Si -1.54 1.54 1.63"}, "the highest saddle for travel in all three dimensions, in r²SCAN": {"on a hop in which": "an atom of Si moves 2.19 Å and the guest moves 1.8 Å", "form": "The guest lies 1.09 Å from the nearest site, which is one of Si. Site with no atom of its own within 0.7 Å: Si (1.1 Å from the guest). An atom of Si (2.0 Å from the guest) lies off the sites, or shares one.", "guest's nearest atoms' distances, Å": {"Si": [2.04, 2.29, 2.29], "Co": [2.08, 2.27, 2.27]}, "guest's Bader charge, e": -1.33, "guest's Bader volume, Å³": 15.7, "quanta of the guest's vibrations across the path, meV": [48, 63], "relaxation volume, Å³": 17.3, "strain energy of the fixed cell, eV": 0.08, "atoms around the guest (x y z from it, Å)": "Si 1.45 -0.01 1.45; Co -0.72 -1.81 -0.72; Co -0.55 0.95 1.98; Co 1.98 0.95 -0.55; Si 0.70 -0.41 -2.14; Si -2.14 -0.41 0.70; Si 0.72 2.47 0.72; Si -2.03 -0.37 -2.03; Si -1.97 2.30 0.70; Si 0.70 2.30 -1.97; Si 0.74 -2.99 0.74"}, "path": {"about": "These hops can be repeated without end, with any steps between forms that differ by under 0.35 Å, which are taken to have no barrier and aren't listed. Energies here are r²SCAN's with the quicker settings, which can be 0.1 eV or more off, over form A, which is the lowest. A form with no energy wasn't fully relaxed in DFT, and its shape may be a learned potential's. A is in none of these hops, so the barrier includes their forms' height over it, and reaching them from A may cost more.", "forms": {"A": {"energy, eV": 0.0, "form": "The guest is on a site of Co, 0.19 Å from its centre. An atom of Co (2.1 Å from the guest) lies off the sites, or shares one.", "guest's nearest atoms' distances, Å": {"Co": [2.12], "Si": [2.37, 2.37, 2.37, 2.37, 2.72, 2.72, 2.72, 2.72]}}, "B": {"energy, eV": null, "form": "The guest is on a site of Si, 0.23 Å from its centre. An atom of Si (2.5 Å from the guest) lies off the sites, or shares one.", "guest's nearest atoms' distances, Å": {"Co": [2.14, 2.26, 2.26, 2.26], "Si": [2.52, 2.56, 2.56, 2.57]}}, "C": {"energy, eV": null, "form": "The guest lies 1.86 Å from the nearest site, which is one of Si.", "guest's nearest atoms' distances, Å": {"Si": [2.22, 2.39, 2.39, 2.39, 2.56, 2.56, 2.56, 2.75], "Co": [2.31, 2.31, 2.32]}}}, "hops": [{"from": "B", "to": "C", "in which": "an atom of Si moves 2.19 Å and the guest moves 1.8 Å", "top, eV": 2.84}, {"from": "C", "to": "C", "top, eV": null, "note": "No saddle was shown to join these forms. The path is a learned potential's or a straight one, which DFT checked only by single points."}, {"from": "C", "to": "B", "in which": "an atom of Si moves 2.19 Å and the guest moves 1.8 Å", "top, eV": 2.84}]}, "run_times": ["a perfect crystal, relaxed in r²SCAN in VASP, 4 runs (2 to 3 atoms): 62 to 189 s each on 32 vCPUs (AMD EPYC, Intel Xeon).", "a perfect crystal, relaxed in PBEsol in VASP, 3 runs (2 to 3 atoms): 34 to 140 s each on 32 vCPUs (AMD EPYC).", "a perfect crystal, relaxed in RPBE in VASP, 3 runs (2 to 3 atoms): 33 to 172 s each on 32 vCPUs (AMD EPYC, Intel Xeon).", "a perfect crystal, relaxed in r²SCAN+rVV10 in VASP, 3 runs (2 to 3 atoms): 77 to 237 s each on 32 vCPUs (AMD EPYC, Intel Xeon).", "a reference gas, relaxed in r²SCAN in VASP, with its vibrations, 3 runs (2 to 4 atoms): 186 to 377 s each on 16 vCPUs (AMD EPYC).", "a reference gas, relaxed in PBEsol in VASP, with its vibrations, 3 runs (2 to 4 atoms): 65 to 195 s each on 16 vCPUs (AMD EPYC, Intel Xeon).", "a reference gas, relaxed in RPBE in VASP, with its vibrations, 3 runs (2 to 4 atoms): 90 to 153 s each on 16 vCPUs (AMD EPYC).", "a reference gas, relaxed in r²SCAN+rVV10 in VASP, with its vibrations, 3 runs (2 to 4 atoms): 446 to 859 s each on 16 vCPUs (AMD EPYC).", "single points in r²SCAN and r²SCAN+rVV10 in VASP, with Bader charges by critic2, and r²SCAN's levels on the fine mesh, 3 runs (192 to 193 atoms): 6,969 to 8,969 s each on 32 vCPUs (AMD EPYC, Intel Xeon).", "a PBEsol single point in VASP, on the coarse mesh, 3 runs (192 to 193 atoms): 1,694 to 2,040 s each on 16 vCPUs (AMD EPYC).", "a RPBE single point in VASP, on the coarse mesh, 3 runs (192 to 193 atoms): 2,074 to 2,721 s each on 16 vCPUs (AMD EPYC).", "a search for forms and paths with the learned potential PET-OMat-S 1.0, which only proposes structures (193 atoms): 3,756 s on 8 vCPUs (AMD EPYC).", "a search with a learned potential, with no result as it ran out of memory: 75 s on 8 vCPUs (AMD EPYC).", "a search for forms and paths with the learned potential PET-MAD-S 1.6, which only proposes structures (193 atoms): 4,032 s on 32 vCPUs (AMD EPYC).", "the choice of the next runs, with any further paths from the learned potential PET-OMat-S 1.0, 6 runs: 5 to 11 s each on 4 vCPUs (AMD EPYC).", "a r²SCAN single point in VASP, to screen a proposed structure, 52 runs (193 atoms): 1,657 to 6,161 s each on 16 vCPUs (AMD EPYC, Intel Xeon).", "a r²SCAN relaxation in VASP, with the guest's force constants (193 atoms): 7,376 s on 32 vCPUs (AMD EPYC).", "a r²SCAN search for a saddle in VASP, with the guest's force constants and a descent to its ends (193 atoms): 28,247 s on 32 vCPUs (AMD EPYC).", "PBEsol single points in VASP, with and without spin, 2 runs (193 atoms): 4,565 to 4,579 s each on 16 vCPUs (AMD EPYC)."]}